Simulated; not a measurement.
{"series": "The 180° wall on (10-10), the zigzag inversion boundary IDB*, in bulk CdS that is strained across its polar axis", "what_changes": "the biaxial strain", "about": "These values are gathered from the members' own records, and the series may have further members that aren't given here. A pair of members is compared in the methods that have both. The methods disagree on it if two put it in opposite orders, each by more than any stated margin, and it's otherwise too close to tell if one is within that margin. Signs are counted likewise. A percentage is null where the mean size is within the margin. Agreement between methods doesn't show that they're right.", "quantities": [{"quantity": "the wall's energy, in mJ/m²", "methods_and_checks": ["Plane-wave PAW DFT at 0 K in the DFT code. r²SCAN+rVV10, r²SCAN and PBEsol each have their own structures, and the LDA and HSE06 are single points on the first's, scaled to their own lattices. No directly measured wall energy was found to check these against."], "members": [{"member": "−3%", "r²SCAN+rVV10": 147.0, "r²SCAN": 129.0, "PBEsol": 126.6, "LDA": 150.6, "HSE06": 117.0}, {"member": "0%", "r²SCAN+rVV10": 118.4, "r²SCAN": 103.8, "PBEsol": 103.1, "LDA": 122.9, "HSE06": 94.2}, {"member": "+3%", "r²SCAN+rVV10": 89.4, "r²SCAN": 79.3, "PBEsol": 79.3, "LDA": 94.7, "HSE06": 73.2}], "agreement": {"margin": 2.0, "all methods": {"on_each_member's_sign": {"agree": 3, "disagree": 0}, "on_each_pair's_order": {"agree": 3, "disagree": 0}}, "r²SCAN against r²SCAN+rVV10": {"on_each_member's_sign": {"agree": 3, "disagree": 0}, "on_each_pair's_order": {"agree": 3, "disagree": 0}, "mean_difference": -14.2, "mean_absolute_difference_as_percent_of_the_mean_size": 12.0, "mean_absolute_difference_in_changes_between_members_as_percent_of_their_mean_size": 13.7}, "PBEsol against r²SCAN+rVV10": {"on_each_member's_sign": {"agree": 3, "disagree": 0}, "on_each_pair's_order": {"agree": 3, "disagree": 0}, "mean_difference": -15.3, "mean_absolute_difference_as_percent_of_the_mean_size": 12.9, "mean_absolute_difference_in_changes_between_members_as_percent_of_their_mean_size": 17.9}, "LDA against r²SCAN+rVV10": {"on_each_member's_sign": {"agree": 3, "disagree": 0}, "on_each_pair's_order": {"agree": 3, "disagree": 0}, "mean_difference": 4.47, "mean_absolute_difference_as_percent_of_the_mean_size": 3.8, "mean_absolute_difference_in_changes_between_members_as_percent_of_their_mean_size": 3.0}, "HSE06 against r²SCAN+rVV10": {"on_each_member's_sign": {"agree": 3, "disagree": 0}, "on_each_pair's_order": {"agree": 3, "disagree": 0}, "mean_difference": -23.5, "mean_absolute_difference_as_percent_of_the_mean_size": 19.8, "mean_absolute_difference_in_changes_between_members_as_percent_of_their_mean_size": 24.0}}}, {"quantity": "the barrier to one step of the whole wall, in mJ/m²", "methods_and_checks": ["Plane-wave PAW DFT at 0 K in the DFT code. r²SCAN+rVV10, r²SCAN and PBEsol each have their own structures, and the LDA and HSE06 are single points on the first's, scaled to their own lattices. These barriers are for a periodic cell, and none has been checked against a measurement. In AlN eight defects' effects on one changed by 100% of their mean size, on average, in a cell of twice the area."], "members": [{"member": "−3%", "r²SCAN+rVV10": 246.3, "r²SCAN": 236.7, "PBEsol": 252.9, "LDA": 277.6, "HSE06": 232.3}, {"member": "0%", "r²SCAN+rVV10": 176.4, "r²SCAN": 171.6, "PBEsol": 184.7, "LDA": 202.7, "HSE06": 172.5}, {"member": "+3%", "r²SCAN+rVV10": 120.0, "r²SCAN": 121.4, "PBEsol": 131.1, "LDA": 141.3, "HSE06": 126.5}], "agreement": {"margin": 2.0, "all methods": {"on_each_member's_sign": {"agree": 3, "disagree": 0}, "on_each_pair's_order": {"agree": 3, "disagree": 0}}, "r²SCAN against r²SCAN+rVV10": {"on_each_member's_sign": {"agree": 3, "disagree": 0}, "on_each_pair's_order": {"agree": 3, "disagree": 0}, "mean_difference": -4.33, "mean_absolute_difference_as_percent_of_the_mean_size": 2.9, "mean_absolute_difference_in_changes_between_members_as_percent_of_their_mean_size": 8.7}, "PBEsol against r²SCAN+rVV10": {"on_each_member's_sign": {"agree": 3, "disagree": 0}, "on_each_pair's_order": {"agree": 3, "disagree": 0}, "mean_difference": 8.67, "mean_absolute_difference_as_percent_of_the_mean_size": 4.8, "mean_absolute_difference_in_changes_between_members_as_percent_of_their_mean_size": 3.6}, "LDA against r²SCAN+rVV10": {"on_each_member's_sign": {"agree": 3, "disagree": 0}, "on_each_pair's_order": {"agree": 3, "disagree": 0}, "mean_difference": 26.3, "mean_absolute_difference_as_percent_of_the_mean_size": 14.5, "mean_absolute_difference_in_changes_between_members_as_percent_of_their_mean_size": 7.9}, "HSE06 against r²SCAN+rVV10": {"on_each_member's_sign": {"agree": 3, "disagree": 0}, "on_each_pair's_order": {"agree": 3, "disagree": 0}, "mean_difference": -3.8, "mean_absolute_difference_as_percent_of_the_mean_size": 4.5, "mean_absolute_difference_in_changes_between_members_as_percent_of_their_mean_size": 16.2}}}]}